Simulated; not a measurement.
{"what": "One Cl atom of 5 eV hits amorphous SiO₂ with 1.4 free OH per nm², along the normal, as an ion from a plasma would", "aimed_at": "point 1 of an evenly scattered sequence", "series": "Other records change one of the energy, the projectile, the angle, the aim and the surface.", "method": "Born–Oppenheimer dynamics on r²SCAN forces from plane-wave PAW DFT in VASP, at a cutoff of 400 eV, with the PAW files O_GW_new, Si_GW, H_GW and Cl_h, the Γ point, Gaussian smearing of 0.08 eV and no dipole correction. Our script moved the atoms by velocity Verlet, with a varying time step. The slab was relaxed in r²SCAN, to forces of 0.12 eV/Å, and starts at rest, with no thermal or zero-point motion. The Cl arrives as a neutral atom with 5 eV far from the surface, and stands for an ion that has been neutralised on its way in. It starts spin-polarised, and the total spin is free to change. The atoms at the slab's back are on weak springs, with friction and a mass of at least 16 daltons, so that they take up the shock as a deep solid would. Atoms over 6.8 Å to the side of the first contact have a weaker friction, which takes up what would have spread sideways, unless the projectile has touched them or they're off their sites. Spin-polarised states are tried as atoms come loose. They're also tried every 70 steps while a bond is broken. If a trial's state is lower, and the atom or group that gains the moment is loose, that gets the difference back as motion, having been pulled back by too high a state. Otherwise the difference is lost. Whatever comes clear of the slab is taken out of the cell, and its energy is corrected for the rest of its way by calculating it and the slab apart. The run ends 60 fs after the last atom had 1 eV or was on its way out, or at a limit of time or steps. It goes on for up to 510 fs after the hardest collision while a halogen, or a projectile heavier than He, is driven in and most of the energy is potential, since it may then rebound. If a bond has changed, an atom other than H is over 2 Å from its place, or the slab has gained or lost an atom, it's then relaxed with its back held, which is a sudden quench.", "surface": "The slab was cut from a glass that the learned potential PET-MAD-S 1.6 quenched from the melt, and that r²SCAN+rVV10 relaxed to zero stress. Its lower part is held, and the cut bonds there are capped with H or OH. That potential chose which silanols to condense, and annealed the top, and r²SCAN+rVV10 then chose among several forms. This is one patch of 1.5 nm² of one glass, whose sites differ from each other and from other patches'. It has strained small rings, and hollows about 5 Å deep. Its two silanols are a vicinal pair, with no hydrogen bond. One top Si is strongly flattened, and may be unusually reactive. For this impact it was repeated sideways, to 2 times the area. The cell is Si₅₈O₁₁₆H₁₆, over 290 Å², and 10.0 Å thick. Here only 38 atoms count as its back, and the rest are free.", "known_errors": "This is one trajectory, and no yield or mean. The first collision changes smoothly with the aim and the energy, but what leaves and what damage stays can change wholly with a shift of a few tenths of an Å, as a real surface's vibrations would bring. The surface is undamaged, where one under a plasma is soon disordered. The electrons stay in their ground state, so an ion's neutralisation energy and any heating of the electrons are left out. Along the part of its path that lies no more than 1 Å outside the slab, Lindhard and Scharff's formula puts the projectile's loss to them at 0.2 eV (3% of its energy), which is only a rough guide for so slow an atom, and ignores the slab's gap, which should lessen it. The usual cells' sizes and frictions were tested with the learned potential NEP89 and a ZBL repulsion, on 780 impacts of Ar at 25 to 75 eV on 13 surfaces, against cells of about 800 to 1,500 atoms, which for the amorphous ones were wider but no deeper. The projectile's fate was the same in 97%, and the energy that it kept differed by a mean 0.4% of the impact's. Where either cell lost an atom off its top, both lost as many in about 70%. The counts of broken bonds differed by 28% of their mean. This sort of impact hasn't been checked against measurements.", "doubts": ["Some of these results are doubtful; see the notes after them."], "depths": "Depths count down from the host's top, which is the highest atom of its own elements in the slab at rest, outside any loose molecule, and are negative above that. Bonds are judged by distance.", "first_atoms_near_the_line_of_flight_in_r²SCAN": [{"atom": "O", "depth_Å": 0.64, "off_the_line_by_Å": 0.34, "bonded_to": "2 Si", "its_shortest_bond_Å": 1.64, "Bader_charge_e": -1.59}, {"atom": "Si", "depth_Å": 1.21, "off_the_line_by_Å": 1.46, "bonded_to": "4 O", "its_shortest_bond_Å": 1.63, "Bader_charge_e": 3.21}, {"atom": "Si", "depth_Å": 1.16, "off_the_line_by_Å": 1.74, "bonded_to": "4 O", "its_shortest_bond_Å": 1.62, "Bader_charge_e": 3.22}, {"atom": "O", "depth_Å": 2.79, "off_the_line_by_Å": 1.17, "bonded_to": "2 Si", "its_shortest_bond_Å": 1.6, "Bader_charge_e": -1.62}], "outcome_in_r²SCAN": "The Cl stays, and once relaxed lies 0.4 Å above the host's top, bonded to 1 Si (2.03 Å). Nothing leaves within 247 fs. Once relaxed, atoms of the slab that have moved by over 1 Å: 1 O and 1 H (the deepest began 0.6 Å beneath the host's top). The furthest move is 1.17 Å. Bonds between its remaining atoms that are broken: 1 Si–O. New ones: none.", "the_trajectory_in_r²SCAN": {"fs": 247, "steps": 165, "the_projectile's_greatest_depth_Å": 0.01, "its_closest_approaches_Å": {"H": 1.95, "O": 1.82, "Si": 1.92}, "greatest_kinetic_energy_of_one_of_the_slab's_atoms_eV": {"O": {"in_the_trajectory": 2.31, "from_a_head-on_collision_of_two_free_atoms": 4.29}, "Si": {"in_the_trajectory": 0.34, "from_a_head-on_collision_of_two_free_atoms": 4.93}, "H": {"in_the_trajectory": 0.2, "from_a_head-on_collision_of_two_free_atoms": 0.54}}, "where_the_energy_is_at_the_end_eV": {"the_motion_of_all_that_left": 0.0, "the_motion_of_all_that_stayed": 2.16, "potential_energy": 1.32, "taken_up_by_friction": 1.66, "lost_by_the_total's_error": -0.14}, "some_steps": {"columns": ["fs", "the projectile's depth, Å", "its kinetic energy, eV", "its nearest atom, Å", "the slab's kinetic energy, eV", "the potential energy, eV"], "rows": [[1.3, -2.69, 5.07, "O 3.34", 0.0, -0.07], [13.3, -2.05, 5.17, "O 2.71", 0.01, -0.16], [25.3, -1.42, 4.76, "O 2.09", 0.05, 0.23], [35.8, -0.96, 2.28, "O 1.82", 1.09, 1.67], [41.8, -0.78, 1.15, "O 1.92", 2.32, 1.56], [71.8, -0.31, 0.62, "Si 1.93", 2.03, 2.36], [112.1, -0.14, 0.32, "Si 2.02", 2.83, 1.73], [152.6, -0.07, 0.26, "Si 2.12", 2.54, 1.82], [193.1, 0.01, 0.18, "Si 1.97", 2.2, 1.81], [233.6, -0.23, 0.13, "Si 2.04", 2.25, 1.28]]}}, "the_hardest_collision": {"about": "The step with the greatest force on the projectile, before anything had left. Its potential energy counts from the slab at rest and the projectile far away, and is a single point in each method on r²SCAN's structures.", "fs": 35.8, "depth_Å": -0.96, "nearest_atom": "O", "distance_Å": 1.82, "r²SCAN_force_eV_per_Å": 8.0, "the_projectile's_kinetic_energy_eV": 2.28, "potential_energy_eV": {"r²SCAN": 1.66, "r²SCAN+rVV10": 1.56, "PBEsol": 1.31, "RPBE": 2.04}, "the_methods'_spread": "0.73 eV, which is 15% of the impact's energy"}, "afterwards": {"about": "The slab was relaxed in r²SCAN to forces of 0.02 eV/Å, which can leave a few tenths of an eV of strain. The lasting energy is that of this slab over the untouched slab's and the free projectile's. The other methods' are single points on r²SCAN's structures.", "lasting_energy_eV (negative is downhill)": {"r²SCAN": -0.65, "r²SCAN+rVV10": -0.77, "PBEsol": -0.61, "RPBE": -0.21}, "methods_on_its_sign": "they agree", "starting_places_with_no_like_atom_within_1_Å": "1 O and 1 H", "net_moment_before_and_after_μB": [0.0, 1.0], "the_projectile's_place": "-0.76 -0.61 0.36", "the_furthest_moves_of_over_1_Å": ["H from -0.20 3.49 -0.50 to -1.08 2.84 -0.89", "O from 0.34 0.05 -0.64 to 1.38 0.49 -0.71"]}, "starting_structure": {"about": "36 atoms at and beneath the first contact, relaxed in r²SCAN. All places are in Cartesian Å, with x and y from the aim, and z from the host's top. The line of flight crosses x = y = 0 at z = 2.08.", "cell": [[11.864, 12.041, 0.0], [-12.232, 12.041, 0.0], [0.0, 0.0, 24.0]], "r²SCAN_gap_on_these_k-points_eV": 5.86, "atoms": ["H 4.17 0.26 0.15", "O 4.64 1.09 0.00", "O -0.26 2.53 -0.36", "H -0.20 3.49 -0.50", "O 4.70 3.59 -0.55", "O 0.34 0.05 -0.64", "O 1.33 -2.35 -0.69", "O 2.31 2.00 -0.81", "Si 3.93 2.18 -0.97", "O -1.27 -2.51 -0.99", "O -2.42 -5.01 -1.08", "Si 0.76 1.56 -1.16", "Si 0.03 -1.46 -1.21", "O 2.95 -4.78 -1.60", "O 0.35 -4.40 -1.65", "Si 1.81 -3.58 -1.69", "Si -1.27 -4.01 -1.71", "O 4.24 1.94 -2.58", "O 2.66 -2.59 -2.70", "O -0.20 -1.15 -2.79", "O 0.59 1.72 -2.79", "O -1.62 -4.15 -3.35", "O -1.20 3.53 -3.41", "Si 0.19 2.83 -3.90", "Si -2.58 4.18 -3.97", "O 1.39 3.92 -3.98", "Si 2.94 -1.91 -4.14", "O 4.29 -1.02 -4.16", "O 0.57 -3.23 -4.20", "Si 0.23 -1.64 -4.25", "Si -0.39 -4.51 -4.36", "O -3.61 2.99 -4.38", "O 1.67 -0.95 -4.55", "O -0.95 -1.48 -5.32", "O -0.01 2.28 -5.41", "O -3.10 -0.32 -6.02"]}, "notes_on_the_results": {"doubts": ["The total energy rose by up to 0.14 eV (3% of the impact's energy)."]}, "run_times": ["r²SCAN relaxation in VASP, 2 runs (190 atoms): 3,736 to 6,048 s each on 32 vCPUs (Intel Xeon).", "single points of a free atom or molecule in VASP, in several spin states (r²SCAN) (1 atoms): 28 s on 16 vCPUs (AMD EPYC).", "a leg of a r²SCAN trajectory in VASP, 5 runs (191 atoms): 6,021 to 7,667 s each on 32 vCPUs (AMD EPYC, Intel Xeon).", "single points in VASP (r²SCAN, r²SCAN+rVV10, PBEsol, RPBE), 3 runs (190 to 191 atoms): 674 to 2,448 s each on 32 vCPUs (AMD EPYC).", "single points of a free atom or molecule in VASP, in several spin states (r²SCAN, r²SCAN+rVV10, PBEsol, RPBE) (1 atoms): 68 s on 16 vCPUs (AMD EPYC).", "r²SCAN relaxation in VASP, after an impact (191 atoms): 12,462 s on 32 vCPUs (Intel Xeon).", "r²SCAN single point in VASP, with Bader's charges by critic2 (190 atoms): 335 s on 32 vCPUs (AMD EPYC)."]}